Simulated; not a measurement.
{"formula": "W2AlGe3", "space_group": "P4mm", "property": "Bader charges", "method": {"name": "r²SCAN, with Bader's analysis of the density", "program": "our DFT code", "known_error": "In our tests on over 100 crystals, our DFT code's and VASP's mean charges of an element differed by 0.01 e in the median, and by about 0.3 e at most, in perchlorates, where our DFT code's match a calculation with all the electrons."}, "notes": ["Sites are numbered by element in the order of the structure's list, and are given only where an element's atoms differ by 0.05 e or more.", "A Bader charge is not an oxidation state: in a salt it's usually smaller, and in an alloy it also counts how the atoms share the space.", "Our own script averages the atoms' charges, and gives any maximum of the density on a bond between two like atoms of a non-metal or metalloid to those atoms.", "Electrons between the atoms, as in an electride, count as an atom's unless the density has a maximum there.", "The values leave out spin–orbit coupling."], "values": {"mean_charges_e": {"W": -0.29, "Al": 1.77, "Ge": -0.4}, "charges_of_unlike_sites_e": {"W1": 0.04, "W2": -0.62, "Ge1": -0.33, "Ge2": -0.22, "Ge3": -0.64}, "mean_basin_volumes_Å3": {"W": 18.5, "Al": 6.4, "Ge": 15.5}}, "structure": {"cell": {"a": 3.299, "c": 8.268}, "sites": [["W", "1a", 0, 0, 0], ["W", "1b", 0.5, 0.5, 0.4931], ["Al", "1a", 0, 0, 0.6663], ["Ge", "1a", 0, 0, 0.3431], ["Ge", "1b", 0.5, 0.5, 0.1614], ["Ge", "1b", 0.5, 0.5, 0.8295]], "relaxed_in": "r²SCAN", "starting_structure": "a guess, made by putting other elements into another crystal's structure, and relaxing or resizing it with learned potentials"}, "ground_state": {"method": "r²SCAN", "program": "our DFT code", "energy_above_hull_meV_per_atom": 77, "magnetic_order": "none"}, "run_times": {"this_property": ["Our DFT code, r²SCAN single point with Bader charges (6 atoms, 968 k-points): 42 s on 4 vCPUs (AMD EPYC)."]}}